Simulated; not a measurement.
{"formula": "K3Bi(PO4)2", "space_group": "P2_1/m", "property": "Bader charges", "method": {"name": "r²SCAN, with Bader's analysis of the density", "program": "our DFT code", "known_error": "In our tests on over 100 crystals, our DFT code's and VASP's mean charges of an element differed by 0.01 e in the median, and by about 0.3 e at most, in perchlorates, where our DFT code's match a calculation with all the electrons."}, "notes": ["Sites are numbered by element in the order of the structure's list, and are given only where an element's atoms differ by 0.05 e or more.", "A Bader charge is not an oxidation state: in a salt it's usually smaller, and in an alloy it also counts how the atoms share the space.", "Our own script averages the atoms' charges, and gives any maximum of the density on a bond between two like atoms of a non-metal or metalloid to those atoms.", "The values leave out spin–orbit coupling.", "The remaining notes are on the crystal's structure and ground state.", "With spin–orbit coupling a gap in r²SCAN is usually too narrow, so it needn't be nearer the real one than the gap without."], "structure": {"cell": {"a": 7.439, "b": 5.663, "c": 9.549, "beta": 90.71}, "sites": [["K", "2e", 0.0161, 0.25, 0.1907], ["K", "2e", 0.2996, 0.25, 0.9165], ["K", "2e", 0.8593, 0.25, 0.5927], ["Bi", "2e", 0.5182, 0.25, 0.2863], ["P", "2e", 0.3062, 0.25, 0.5738], ["P", "2e", 0.7359, 0.25, 0.9159], ["O", "2e", 0.202, 0.25, 0.4338], ["O", "2e", 0.5093, 0.25, 0.5466], ["O", "2e", 0.6871, 0.25, 0.0741], ["O", "2e", 0.9392, 0.25, 0.8986], ["O", "4f", 0.2537, 0.0276, 0.6605], ["O", "4f", 0.3453, 0.5264, 0.1536]], "relaxed_in": "r²SCAN", "starting_structure": "a guess, made by putting other elements into another crystal's structure, and relaxing or resizing it with learned potentials"}, "values": {"mean_charges_e": {"K": 0.87, "Bi": 2.14, "P": 3.85, "O": -1.55}, "charges_of_unlike_sites_e": {"O1": -1.57, "O2": -1.55, "O3": -1.55, "O4": -1.58, "O5": -1.53, "O6": -1.56}, "mean_basin_volumes_Å3": {"K": 18.1, "Bi": 16.9, "P": 2.8, "O": 15.5}}, "ground_state": {"method": "r²SCAN", "program": "our DFT code", "energy_above_hull_meV_per_atom": 0, "magnetic_order": "none"}, "notes_on_the_results": {"notes": ["The remaining notes are on the crystal's structure and ground state.", "Without spin–orbit coupling, a wide gap in r²SCAN of an oxide of Bi is typically within about 10% of the measured edge of absorption."]}, "run_times": {"this_property": ["Our DFT code, r²SCAN single point with Bader charges (28 atoms, 90 k-points): 12 s on 16 vCPUs (AMD EPYC)."]}}